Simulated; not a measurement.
{"series": "Diffusion of P in place of Rh, with one Rh vacancy, along grain boundaries of RhAl (CsCl type)", "what_changes": "the boundary", "about": "These values are gathered from the members' own records, and the series may have further members that aren't given here. A pair of members is compared in the methods that have both. The methods disagree on it if two put it in opposite orders, each by more than any stated margin, and it's otherwise too close to tell if one is within that margin. Signs are counted likewise. A percentage is null where the mean size is within the margin. Agreement between methods doesn't show that they're right.", "quantities": [{"quantity": "migration barrier in the easiest direction, in eV", "methods_and_checks": ["r²SCAN forms and saddles in the DFT code, from a learned potential's search, with the other methods as single points on those structures, scaled to their own lattices. They're at 0 K, with one defect in a small periodic cell. Each migration barrier counts from the lowest state in its own cell, so a boundary that binds the mover can have a higher one than the crystal and still carry more. A migration barrier leaves out the cost of forming the defect. Antisites weren't sought beside a guest, while one of the host's own defects stands for any small group that was found with that atom less or more. Too few measurements could be compared to pass or fail our migration barriers in conducting compounds. The mean error of r²SCAN was 1.56 eV for 3 loosely measured activation energies of guests in films of TiN (205% of their size, with all of ours too high). Such measurements disagree widely, and a film may have open gaps between its grains."], "members": [{"member": "Σ3 (112)[1-10] symmetric tilt boundary", "note": "For P in place of Rh, with one Rh vacancy, at the boundary: in this narrow cell it can travel through its periodic image, by a closed row of displaced atoms or by leaving a part of itself behind, which is no lone defect's route. Such forms, and the hops whose proposed paths do so, were set aside. For P in place of Rh, with one Rh vacancy, at the boundary: its route along [1-10] passes a form with an atom on another element's site, and such routes weren't sought systematically.", "r²SCAN": 3.31, "PBEsol": 3.17, "RPBE": 2.84}, {"member": "Σ5 (310)[001] symmetric tilt boundary", "r²SCAN": 2.03, "PBEsol": 1.94, "RPBE": 1.77}, {"member": "Σ3 (111)[1-10] symmetric tilt boundary", "r²SCAN": 1.9, "PBEsol": 1.82, "RPBE": 1.55}], "agreement": {"margin": 0.05, "all methods": {"on_each_member's_sign": {"agree": 3, "disagree": 0}, "on_each_pair's_order": {"agree": 3, "disagree": 0}}, "PBEsol against r²SCAN": {"on_each_member's_sign": {"agree": 3, "disagree": 0}, "on_each_pair's_order": {"agree": 3, "disagree": 0}, "mean_difference": -0.103, "mean_absolute_difference_as_percent_of_the_mean_size": 4.3, "mean_absolute_difference_in_changes_between_members_as_percent_of_their_mean_size": 4.3}, "RPBE against r²SCAN": {"on_each_member's_sign": {"agree": 3, "disagree": 0}, "on_each_pair's_order": {"agree": 3, "disagree": 0}, "mean_difference": -0.36, "mean_absolute_difference_as_percent_of_the_mean_size": 14.9, "mean_absolute_difference_in_changes_between_members_as_percent_of_their_mean_size": 14.9}}}, {"quantity": "segregation energy of the lowest state, in eV (negative where it's bound)", "methods_and_checks": ["r²SCAN forms and saddles in the DFT code, from a learned potential's search, with the other methods as single points on those structures, scaled to their own lattices. They're at 0 K, with one defect in a small periodic cell. Each migration barrier counts from the lowest state in its own cell, so a boundary that binds the mover can have a higher one than the crystal and still carry more. A migration barrier leaves out the cost of forming the defect. Antisites weren't sought beside a guest, while one of the host's own defects stands for any small group that was found with that atom less or more. Too few measurements could be compared to pass or fail our migration barriers in conducting compounds. The mean error of r²SCAN was 1.56 eV for 3 loosely measured activation energies of guests in films of TiN (205% of their size, with all of ours too high). Such measurements disagree widely, and a film may have open gaps between its grains. The perfect crystal's energy, from which a segregation energy counts, is corrected to a cell of 432 sites, by r²SCAN's change there, in every method. "], "members": [{"member": "Σ3 (112)[1-10] symmetric tilt boundary", "note": "For P in place of Rh, with one Rh vacancy, at the boundary: in this narrow cell it can travel through its periodic image, by a closed row of displaced atoms or by leaving a part of itself behind, which is no lone defect's route. Such forms, and the hops whose proposed paths do so, were set aside. For P in place of Rh, with one Rh vacancy, at the boundary: its route along [1-10] passes a form with an atom on another element's site, and such routes weren't sought systematically.", "r²SCAN": -1.85, "PBEsol": -1.64, "RPBE": -1.54}, {"member": "Σ5 (310)[001] symmetric tilt boundary", "r²SCAN": -2.87, "PBEsol": -2.6, "RPBE": -2.46}, {"member": "Σ3 (111)[1-10] symmetric tilt boundary", "r²SCAN": -2.47, "PBEsol": -2.3, "RPBE": -2.02}], "agreement": {"margin": 0.05, "all methods": {"on_each_member's_sign": {"agree": 3, "disagree": 0}, "on_each_pair's_order": {"agree": 3, "disagree": 0}}, "PBEsol against r²SCAN": {"on_each_member's_sign": {"agree": 3, "disagree": 0}, "on_each_pair's_order": {"agree": 3, "disagree": 0}, "mean_difference": 0.217, "mean_absolute_difference_as_percent_of_the_mean_size": 9.0, "mean_absolute_difference_in_changes_between_members_as_percent_of_their_mean_size": 9.8}, "RPBE against r²SCAN": {"on_each_member's_sign": {"agree": 3, "disagree": 0}, "on_each_pair's_order": {"agree": 3, "disagree": 0}, "mean_difference": 0.39, "mean_absolute_difference_as_percent_of_the_mean_size": 16.3, "mean_absolute_difference_in_changes_between_members_as_percent_of_their_mean_size": 13.7}}}, {"quantity": "migration barrier in the easiest direction less the perfect crystal's, in eV", "methods_and_checks": ["r²SCAN forms and saddles in the DFT code, from a learned potential's search, with the other methods as single points on those structures, scaled to their own lattices. They're at 0 K, with one defect in a small periodic cell. Each migration barrier counts from the lowest state in its own cell, so a boundary that binds the mover can have a higher one than the crystal and still carry more. A migration barrier leaves out the cost of forming the defect. Antisites weren't sought beside a guest, while one of the host's own defects stands for any small group that was found with that atom less or more. Too few measurements could be compared to pass or fail our migration barriers in conducting compounds. The mean error of r²SCAN was 1.56 eV for 3 loosely measured activation energies of guests in films of TiN (205% of their size, with all of ours too high). Such measurements disagree widely, and a film may have open gaps between its grains."], "members": [{"member": "Σ3 (112)[1-10] symmetric tilt boundary", "note": "For P in place of Rh, with one Rh vacancy, at the boundary: in this narrow cell it can travel through its periodic image, by a closed row of displaced atoms or by leaving a part of itself behind, which is no lone defect's route. Such forms, and the hops whose proposed paths do so, were set aside. For P in place of Rh, with one Rh vacancy, at the boundary: its route along [1-10] passes a form with an atom on another element's site, and such routes weren't sought systematically.", "r²SCAN": -0.23, "PBEsol": -0.32, "RPBE": -0.25}, {"member": "Σ5 (310)[001] symmetric tilt boundary", "r²SCAN": -1.5, "PBEsol": -1.55, "RPBE": -1.33}, {"member": "Σ3 (111)[1-10] symmetric tilt boundary", "r²SCAN": -1.64, "PBEsol": -1.67, "RPBE": -1.54}], "agreement": {"margin": 0.05, "all methods": {"on_each_member's_sign": {"agree": 3, "disagree": 0}, "on_each_pair's_order": {"agree": 3, "disagree": 0}}, "PBEsol against r²SCAN": {"on_each_member's_sign": {"agree": 3, "disagree": 0}, "on_each_pair's_order": {"agree": 3, "disagree": 0}, "mean_difference": -0.0567, "mean_absolute_difference_as_percent_of_the_mean_size": 5.0, "mean_absolute_difference_in_changes_between_members_as_percent_of_their_mean_size": 4.3}, "RPBE against r²SCAN": {"on_each_member's_sign": {"agree": 3, "disagree": 0}, "on_each_pair's_order": {"agree": 3, "disagree": 0}, "mean_difference": 0.0833, "mean_absolute_difference_as_percent_of_the_mean_size": 8.6, "mean_absolute_difference_in_changes_between_members_as_percent_of_their_mean_size": 13.5}}}, {"quantity": "activation energy of that mover's dilute flux in the easiest direction less the perfect crystal's, in eV (with the segregation energy counted)", "methods_and_checks": ["r²SCAN forms and saddles in the DFT code, from a learned potential's search, with the other methods as single points on those structures, scaled to their own lattices. They're at 0 K, with one defect in a small periodic cell. Each migration barrier counts from the lowest state in its own cell, so a boundary that binds the mover can have a higher one than the crystal and still carry more. A migration barrier leaves out the cost of forming the defect. Antisites weren't sought beside a guest, while one of the host's own defects stands for any small group that was found with that atom less or more. Too few measurements could be compared to pass or fail our migration barriers in conducting compounds. The mean error of r²SCAN was 1.56 eV for 3 loosely measured activation energies of guests in films of TiN (205% of their size, with all of ours too high). Such measurements disagree widely, and a film may have open gaps between its grains. The perfect crystal's energy, from which a segregation energy counts, is corrected to a cell of 432 sites, by r²SCAN's change there, in every method. "], "members": [{"member": "Σ3 (112)[1-10] symmetric tilt boundary", "note": "For P in place of Rh, with one Rh vacancy, at the boundary: in this narrow cell it can travel through its periodic image, by a closed row of displaced atoms or by leaving a part of itself behind, which is no lone defect's route. Such forms, and the hops whose proposed paths do so, were set aside. For P in place of Rh, with one Rh vacancy, at the boundary: its route along [1-10] passes a form with an atom on another element's site, and such routes weren't sought systematically.", "r²SCAN": -2.07, "PBEsol": -1.96, "RPBE": -1.79}, {"member": "Σ5 (310)[001] symmetric tilt boundary", "r²SCAN": -4.38, "PBEsol": -4.15, "RPBE": -3.78}, {"member": "Σ3 (111)[1-10] symmetric tilt boundary", "r²SCAN": -4.11, "PBEsol": -3.98, "RPBE": -3.56}], "agreement": {"margin": 0.05, "all methods": {"on_each_member's_sign": {"agree": 3, "disagree": 0}, "on_each_pair's_order": {"agree": 3, "disagree": 0}}, "PBEsol against r²SCAN": {"on_each_member's_sign": {"agree": 3, "disagree": 0}, "on_each_pair's_order": {"agree": 3, "disagree": 0}, "mean_difference": 0.157, "mean_absolute_difference_as_percent_of_the_mean_size": 4.5, "mean_absolute_difference_in_changes_between_members_as_percent_of_their_mean_size": 5.2}, "RPBE against r²SCAN": {"on_each_member's_sign": {"agree": 3, "disagree": 0}, "on_each_pair's_order": {"agree": 3, "disagree": 0}, "mean_difference": 0.477, "mean_absolute_difference_as_percent_of_the_mean_size": 13.5, "mean_absolute_difference_in_changes_between_members_as_percent_of_their_mean_size": 13.9}}}]}